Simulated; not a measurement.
{"series": "Cu at the Σ3 (111)[1-10] symmetric tilt boundary of bcc metals", "what_changes": "the host", "about": "These values are gathered from the members' own records, and the series may have further members that aren't given here. A pair of members is compared in the methods that have both. The methods disagree on it if two put it in opposite orders, each by more than any stated margin, and it's otherwise too close to tell if one is within that margin. Signs are counted likewise. A percentage is null where the mean size is within the margin. Agreement between methods doesn't show that they're right.", "quantities": [{"quantity": "segregation energy, in eV: the guest's lowest form at the boundary less its lowest in the bulk, so negative where it's bound", "methods_and_checks": ["r²SCAN relaxations, from a learned potential's search, with the other methods as single points on those structures, scaled to their own lattices. They're at 0 K, with one guest in a small periodic cell. In our tests on 14 cases in metals, twice the area moved the lowest segregation energy by 0.04 eV on average (6% of the mean size, and at most 0.20 eV), and the change in the work of separation by 0.05 eV on average (5% of the mean size, and at most 0.39 eV). Harder searches on other potentials found a form over 0.05 eV lower, in the bulk or at the boundary, in none of 40 random cases, and on the faces in 1 of 40. This sort missed its lab check, of segregation energies in metals. Differences between guests' enthalpies in one metal were off by 0.43 eV, or 139% of their measured size. The median of three of our higher-energy boundaries stood for a polycrystal. Ours is the lowest site's energy at 0 K, while a measurement is made hot, and averages over many sites."], "members": [{"member": "Mo", "r²SCAN": -1.09, "PBEsol": -0.98, "RPBE": -0.88}, {"member": "Ta", "r²SCAN": -1.36, "PBEsol": -1.26, "RPBE": -1.18}, {"member": "W", "r²SCAN": -1.49, "PBEsol": -1.3, "RPBE": -1.15}], "agreement": {"margin": 0.05, "all methods": {"on_each_member's_sign": {"agree": 3, "disagree": 0}, "on_each_pair's_order": {"agree": 2, "disagree": 0, "too_close_to_tell": 1}}, "PBEsol against r²SCAN": {"on_each_member's_sign": {"agree": 3, "disagree": 0}, "on_each_pair's_order": {"agree": 2, "disagree": 0, "too_close_to_tell": 1}, "mean_difference": 0.133, "mean_absolute_difference_as_percent_of_the_mean_size": 10.2, "mean_absolute_difference_in_changes_between_members_as_percent_of_their_mean_size": 22.5}, "RPBE against r²SCAN": {"on_each_member's_sign": {"agree": 3, "disagree": 0}, "on_each_pair's_order": {"agree": 2, "disagree": 0, "too_close_to_tell": 1}, "mean_difference": 0.243, "mean_absolute_difference_as_percent_of_the_mean_size": 18.5, "mean_absolute_difference_in_changes_between_members_as_percent_of_their_mean_size": 40.0}}}, {"quantity": "change in the ideal work of separation, in eV for each guest, when the boundary is parted into two free faces, with the guest in its lowest form on or just under either face", "methods_and_checks": ["r²SCAN relaxations, from a learned potential's search, with the other methods as single points on those structures, scaled to their own lattices. They're at 0 K, with one guest in a small periodic cell. In our tests on 14 cases in metals, twice the area moved the lowest segregation energy by 0.04 eV on average (6% of the mean size, and at most 0.20 eV), and the change in the work of separation by 0.05 eV on average (5% of the mean size, and at most 0.39 eV). Harder searches on other potentials found a form over 0.05 eV lower, in the bulk or at the boundary, in none of 40 random cases, and on the faces in 1 of 40. This sort passed its lab check, of the sign of a guest's effect on cohesion in metals. Most of those measurements are loose, and the size of the change is unchecked."], "members": [{"member": "Mo", "r²SCAN": -0.28, "PBEsol": -0.32, "RPBE": -0.47}, {"member": "Ta", "note": "In r²SCAN, on the faces, the cell without the guest is magnetic, which may be an artefact.", "r²SCAN": 0.02, "PBEsol": -0.01, "RPBE": -0.15}, {"member": "W", "r²SCAN": -0.5, "PBEsol": -0.54, "RPBE": -0.72}], "agreement": {"margin": 0.05, "all methods": {"on_each_member's_sign": {"agree": 2, "disagree": 0, "too_close_to_tell": 1}, "on_each_pair's_order": {"agree": 3, "disagree": 0}}, "PBEsol against r²SCAN": {"on_each_member's_sign": {"agree": 2, "disagree": 0, "too_close_to_tell": 1}, "on_each_pair's_order": {"agree": 3, "disagree": 0}, "mean_difference": -0.0367, "mean_absolute_difference_as_percent_of_the_mean_size": 13.8, "mean_absolute_difference_in_changes_between_members_as_percent_of_their_mean_size": 1.9}, "RPBE against r²SCAN": {"on_each_member's_sign": {"agree": 2, "disagree": 0, "too_close_to_tell": 1}, "on_each_pair's_order": {"agree": 3, "disagree": 0}, "mean_difference": -0.193, "mean_absolute_difference_as_percent_of_the_mean_size": 72.5, "mean_absolute_difference_in_changes_between_members_as_percent_of_their_mean_size": 9.6}}}]}